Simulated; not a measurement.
{"title": "Diffusion of Cu through NiSi, as an interstitial", "series": ["Cu in silicides, between the sites", "Guests in NiSi, between the sites"], "method": "Plane-wave PAW DFT in our DFT code, in a neutral periodic cell of the ideal crystal, of fixed size, at 0 K, with no zero-point energy or spin–orbit coupling. The learned potential PET-MAD-S 1.6 proposed starting structures, and gives none of the values. r²SCAN relaxed them with quicker settings: a 2×2×2 k-mesh, a smearing of 0.2 eV, coarser grids, larger cores for a host's late metals, and plane waves that fade out around 390 eV. r²SCAN's energies are single points at those structures, on a 6×6×6 mesh (interpolated from a coarser one) with that cutoff at 510 eV and a search for lower electronic and magnetic states, and are extrapolated from a smearing of 0.1 eV to none. PBEsol, RPBE and optB86b-vdW gave single points on the coarse mesh, with spin only where r²SCAN has moments and with those structures stretched to each one's own lattice, and take r²SCAN's correction for the mesh.", "search": "The potential found 29 forms and tried 81 paths between them. r²SCAN then made 20 relaxations, screened the saddles that could matter by single points, and made 3 climbing-image elastic bands, from bent starts. No saddle's vibrations were calculated. The search lets the guest push out a host atom that stays near, but adds no other defect to the ideal crystal. This is diffusion through the perfect lattice, while in a real film grain boundaries are often much faster.", "definitions": "The migration barrier is the highest saddle of the lowest path found on which the guest can travel without end, over the defect's lowest form. The highest saddle over the guest's own element is the solution energy plus the barrier. The guest comes from face-centred cubic Cu. A relaxation volume is by how much the defect would swell the crystal at a fixed shape (which the bulk modulus also assumes), and directions are on the conventional cell's three axes.", "known_errors": "Interstitials' barriers in compounds haven't been checked against measurements. In tests, a final mesh 1.6 times as dense moved 9 barriers by 0.01 eV on average (0.4% of their size, and 0.03 eV at most), and 21 vacancies' formation energies by 0.03 eV on average (1.4% of their size, and 0.13 eV at most). Cells of twice the size moved 14 barriers by 0.09 eV on average (3.0% of their size, and 0.39 eV at most), and 12 vacancies' formation energies by 0.07 eV on average (2.3% of their size, and 0.29 eV at most). VASP in our DFT code's place moved 7 barriers by 0.01 eV on average (0.3% of their size, and 0.02 eV at most), and 4 vacancies' formation energies by 0.01 eV on average (0.3% of their size, and 0.02 eV at most). The search can miss a lower path or form. Of 53 routes that a test searched again, twice as hard and with other potentials, 4 ended with a saddle or a resting form over 0.1 eV lower, and 2 with one that much higher, by up to 23% of the barrier. ", "host": {"name": "NiSi", "structure": "MnP type", "space_group": "Pnma (62)", "r²SCAN lattice constants, Å": [5.113, 3.343, 5.57], "r²SCAN bulk modulus, GPa": 182, "supercell": "96 sites, at least 11.14 Å from their images", "formation energy, eV per atom": {"r²SCAN": -0.47, "PBEsol": -0.59, "RPBE": -0.46, "optB86b-vdW": -0.49}, "r²SCAN mean Bader charges, e": {"Ni": -0.53, "Si": 0.53}, "r²SCAN chemical potentials, in eV from the pure elements'": {"Ni-rich": {"Ni": 0.0, "Si": -0.95}, "Si-rich": {"Ni": -0.95, "Si": 0.0}}}, "values": {"migration barrier, eV": {"r²SCAN": 1.52, "PBEsol": 1.53, "RPBE": 1.39, "optB86b-vdW": 1.49}, "solution energy, eV": {"r²SCAN": 1.74, "PBEsol": 1.73, "RPBE": 1.65, "optB86b-vdW": 1.7}, "highest saddle over the guest's own element, eV": {"r²SCAN": 3.26, "PBEsol": 3.26, "RPBE": 3.04, "optB86b-vdW": 3.19}, "directions": "That barrier is for travel along [0 1 0] or any equivalent.", "migration barrier within the (1 0 0) plane or any equivalent, eV": {"r²SCAN": 1.63, "PBEsol": 1.79, "RPBE": 1.48, "optB86b-vdW": 1.64}, "migration barrier in all three dimensions, eV": {"r²SCAN": 1.71, "PBEsol": 1.79, "RPBE": 1.58, "optB86b-vdW": 1.71}, "with the guest never resting on a host atom's site": {"lowest such form over the lowest of all, eV": {"r²SCAN": 0.27, "PBEsol": 0.24, "RPBE": 0.28, "optB86b-vdW": 0.27}, "migration barrier from that form, eV": {"r²SCAN": 1.37, "PBEsol": 1.54, "RPBE": 1.2, "optB86b-vdW": 1.37}}, "agreement": "r²SCAN, PBEsol, RPBE and optB86b-vdW put the migration barrier from 1.39 to 1.53 eV, a spread of 9% of r²SCAN's value."}, "rates": {"about": "Each is log₁₀ of a rate in s⁻¹, as ν exp(−E/kT) with that functional's energy. ν is 4.6 THz, the frequency in a sine-shaped well of the limiting hop's r²SCAN height, length and mass. That leaves out the entropy and the number of equivalent hops, which can add two or more decades, and an error of 0.1 eV is 0.75 decades at 400 °C.", "one interstitial's passages over the highest saddle": {"100 °C": {"r²SCAN": -7.9, "PBEsol": -8.0, "RPBE": -6.1, "optB86b-vdW": -7.5}, "400 °C": {"r²SCAN": 1.3, "PBEsol": 1.2, "RPBE": 2.2, "optB86b-vdW": 1.5}, "800 °C": {"r²SCAN": 5.5, "PBEsol": 5.5, "RPBE": 6.1, "optB86b-vdW": 5.7}}}, "the lowest form, in r²SCAN": {"form": "The guest is on a site of Ni, 0.05 Å from its centre. An atom of Ni (2.5 Å from the guest) lies off the sites, 2.13 Å from an atom of Si.", "guest's nearest atoms' distances, Å": {"Si": [2.33, 2.42, 2.42, 2.52, 2.53, 2.67], "Ni": [2.46, 2.64, 2.65, 2.65, 2.74]}, "guest's Bader charge, e": -0.07, "guest's Bader volume, Å³": 11.6, "guest's moment, μB": 0.0, "relaxation volume, Å³": 15.6, "atoms around the guest (x y z from it, Å)": "Si -1.74 0.00 1.54; Si 1.62 -1.71 0.55; Si 1.62 1.71 0.55; Ni -1.02 0.00 -2.24; Si -1.05 1.91 -1.28; Si -1.05 -1.91 -1.29; Ni 2.54 0.00 -0.71; Ni -0.10 1.68 2.05; Ni -0.10 -1.68 2.05; Si 1.11 0.00 -2.43; Ni -2.67 0.00 -0.60; Ni 0.00 -3.38 -0.01; Ni 0.00 3.38 -0.01; Si 0.87 0.00 3.30"}, "the highest saddle, in r²SCAN": {"on a hop in which": "the guest moves 1.81 Å and an atom of Si moves 1.64 Å", "guest's nearest atoms' distances, Å": {"Si": [2.15, 2.26, 2.63, 2.78], "Ni": [2.24, 2.28, 2.4, 2.44]}, "guest's Bader charge, e": -0.24, "guest's Bader volume, Å³": 11.5, "guest's moment, μB": 0.0, "relaxation volume, Å³": 15.8, "atoms around the guest (x y z from it, Å)": "Si -0.46 -0.55 2.02; Ni 0.94 -0.62 -1.94; Si 1.90 1.12 -0.52; Ni -1.86 -0.61 -1.15; Ni -1.71 1.22 1.16; Ni 0.95 1.27 1.85; Si -0.74 1.06 -2.30; Si 1.72 -2.15 -0.43; Si -0.04 2.78 0.46; Ni -1.67 -2.26 1.11; Ni 0.93 -2.32 1.81; Si -0.75 -2.21 -2.32; Ni 0.85 2.80 -1.73; Ni -1.72 2.76 -1.03; Si 2.54 -0.54 2.34"}, "path": {"about": "Energies here are r²SCAN's with the quicker settings, over form A, which is the lowest with the final ones. These hops can be repeated without end, and each round advances the guest by 3.34 Å along [0 1 0] on average.", "forms": {"A": {"energy, eV": 0.0, "form": "The guest is on a site of Ni, 0.05 Å from its centre. An atom of Ni (2.5 Å from the guest) lies off the sites, 2.13 Å from an atom of Si."}, "B": {"energy, eV": 0.26, "form": "The guest lies off the sites, 1.91 Å from the nearest."}, "C": {"energy, eV": 1.35, "form": "The guest is on a site of Si, 0.35 Å from its centre. An atom of Si lies off the sites, 2.13 Å from the guest."}}, "hops": [{"from": "B", "to": "C", "in which": "the guest moves 1.81 Å and an atom of Si moves 1.64 Å", "top, eV": 1.52}, {"from": "C", "to": "B", "in which": "the guest moves 1.81 Å and an atom of Si moves 1.64 Å", "top, eV": 1.52}]}, "run_times": ["r²SCAN relaxation of the perfect supercell, in our DFT code (96 atoms): 26 s on 16 vCPUs (AMD EPYC).", "r²SCAN single points at the full cutoff, on the fine mesh with a search for lower electronic states, and on the coarse mesh, in our DFT code, 7 runs (96 to 97 atoms): 740 to 1,028 s each on 16 vCPUs (AMD EPYC).", "single points in PBEsol, RPBE, optB86b-vdW, in our DFT code, 2 runs (96 to 97 atoms): 66 to 469 s each on 8 vCPUs (AMD EPYC).", "relaxations of a reference crystal or molecule in each functional, in our DFT code, 8 runs (1 to 8 atoms): 6 to 66 s each on 8 vCPUs (AMD EPYC).", "a search for forms and paths with the learned potential PET-MAD-S 1.6, which only proposes structures (97 atoms): 1,045 s on 8 vCPUs (AMD EPYC).", "a stretch of the search for the lowest path, which is many r²SCAN relaxations and elastic bands, in our DFT code (97 atoms): 1,012 s on 16 vCPUs (AMD EPYC)."]}